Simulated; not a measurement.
{"formula": "Ru2O2F3", "space_group": "C2/c", "property": "magnetic ground state among collinear orders", "method": {"name": "r²SCAN", "program": "dft", "known_error": "On insulators without a U in our tests, it told rightly whether a magnet has a net moment or is an antiferromagnet in 124 of 135, missed measured ordered moments by 0.4 μB on average, and gave an order to 9 of 22 that really have none. Its competing phases and elements may have used one too. Put on one zero, their energies agreed within 0.13 meV per atom in nine of ten, but about one magnetic run in fifty ended in another state."}, "notes": ["The moments are spins alone, and a site's is that within a sphere whose radius is about 0.4 of its atom's shortest bond."], "caution": "Some of these results are doubtful; see the notes after them.", "values": {"magnetic_order": "antiferromagnetic", "kind_of_order_is_decided_in_this_method": true, "net_moment_μB_per_formula_unit": 0.0, "site_moments_μB": {"Ru": [0.16, -0.16], "O": [0.05, -0.05]}, "list_of_orders": [{"order": "the ground state's order (spins opposed in none of the Ru–Ru pairs at 2.49 Å, all at 3.54 Å, all at 3.61 Å, all at 3.68 Å and none at 3.76 Å)", "energy_meV_per_magnetic_atom": -6.9}, {"order": "spins opposed in all of the Ru–Ru pairs at 3.61 Å and all at 3.68 Å (0.2 μB on only half of the Ru)", "energy_meV_per_magnetic_atom": -6.3}, {"order": "spins opposed in none of the Ru–Ru pairs at 2.49 Å, all at 3.54 Å, all at 3.61 Å, all at 3.68 Å and all at 3.76 Å", "energy_meV_per_magnetic_atom": -6.2}, {"order": "spins opposed in all of the Ru–Ru pairs at 2.49 Å, none at 3.54 Å, all at 3.61 Å, all at 3.68 Å and none at 3.76 Å", "energy_meV_per_magnetic_atom": -3.7}, {"order": "no moments", "energy_meV_per_magnetic_atom": 0}]}, "structure": {"cell": {"a": 12.268, "b": 4.897, "c": 5.396, "beta": 106.61}, "sites": [["Ru", "8f", 0.1593, 0.2453, 0.3217], ["O", "8f", 0.1965, 0.085, 0.6643], ["F", "4e", 0, 0.0949, 0.25], ["F", "8f", 0.104, 0.416, 0.9693]], "relaxed_in": "r²SCAN", "starting_structure": "a guess, made by putting other elements into another crystal's structure, and relaxing or resizing it with learned potentials"}, "ground_state": {"method": "r²SCAN", "program": "dft", "energy_above_hull_meV_per_atom": 0}, "notes_on_the_results": {"notes": ["By their coarse meshes of k-points, the list's energies can be several meV off.", "Spins are parallel out to 2.49 Å, and opposed in all of the Ru–Ru pairs at 3.54 Å and in all at 3.61 Å. The spins form alternating (010) layers, 2.4 Å apart.", "This is the lowest state found from 11 collinear starts. The list's distances and energies, per Ru, are from rougher runs with fewer k-points, on the structure relaxed from parallel spins. With the two compared states relaxed and with the full k-points, this state lies 6.9 meV per Ru below the state without moments. The list leaves out further states, from −3.6 up.", "In r²SCAN, a gap as narrow as this crystal's is often half the real one, or less."]}}